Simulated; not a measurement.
{"series": "Adsorption of the hydrides of C, N, O and F on bare C54-TiSi₂(001), beyond DFT", "what_changes": "the element", "about": "These values are gathered from the members' own records, and the series may have further members that aren't given here. A pair of members is compared in the methods that have both. The methods disagree on it if two put it in opposite orders, each by more than any stated margin, and it's otherwise too close to tell if one is within that margin. Signs are counted likewise. A percentage is null where the mean size is within the margin. Agreement between methods doesn't show that they're right.", "quantities": [{"quantity": "adsorption energy, in eV", "methods_and_checks": ["Plane-wave PAW DFT, with one adsorbate in a periodic slab's cell. A learned potential proposed the poses, r²SCAN+rVV10 relaxed the best, and the other functionals took its lowest structure, which they relaxed again on metals and left as it was elsewhere, so another form may be lower in them. Each value is for the lowest structure found in which the adsorbate stays whole, counted from the clean slab and the free adsorbate, and is negative for binding. A member that reacted in every start, or in effect in its lowest structure, is missing. Reactions weren't searched for and no barrier was calculated, so a member with no remark on a lower product may be only metastable too. Members can also differ in their cell, as each one's coverage shows, and unlike surfaces in their slab's thickness and in how fully they're ended. The methods beyond DFT are single points on r²SCAN+rVV10's structures. The RPA takes the whole slab and PBEsol's orbitals, and rSE adds renormalised single excitations. A CCSD(T)-corrected value is RPA+rSE's on the slab, or failing that r²SCAN+rVV10's, plus CCSD(T)'s difference from it on a capped cluster."], "members": [{"member": "NH3", "note": "0.6 per nm²; N bonded to the surface's Ti at 2.24 Å; counted from a metastable form of the clean slab; in r²SCAN+rVV10 its class is unchecked against measurements; in RPA its class is unchecked against measurements", "RPA": -1.19, "r²SCAN+rVV10": -1.36, "rev-vdW-DF2": -1.28, "RPBE": -0.85}, {"member": "H2O", "note": "0.6 per nm²; O bonded to the surface's Ti at 2.20 Å; counted from a metastable form of the clean slab; in r²SCAN+rVV10 its class is unchecked against measurements; in RPA its class is unchecked against measurements", "RPA": -0.82, "r²SCAN+rVV10": -1.03, "rev-vdW-DF2": -0.93, "optB88-vdW": -0.97, "RPBE": -0.56}, {"member": "HF", "note": "0.6 per nm²; F bonded to the surface's Ti at 2.19 Å; counted from a metastable form of the clean slab; in r²SCAN+rVV10 its class is unchecked against measurements; in RPA its class is unchecked against measurements", "RPA": -0.42, "r²SCAN+rVV10": -0.73, "rev-vdW-DF2": -0.64, "optB88-vdW": -0.71, "RPBE": -0.36}], "agreement": {"margin": 0.05, "all methods": {"on_each_member's_sign": {"agree": 3, "disagree": 0}, "on_each_pair's_order": {"agree": 3, "disagree": 0}}, "r²SCAN+rVV10 against RPA": {"on_each_member's_sign": {"agree": 3, "disagree": 0}, "on_each_pair's_order": {"agree": 3, "disagree": 0}, "mean_difference": -0.23, "mean_absolute_difference_as_percent_of_the_mean_size": 28.4, "mean_absolute_difference_in_changes_between_members_as_percent_of_their_mean_size": 18.2}, "rev-vdW-DF2 against RPA": {"on_each_member's_sign": {"agree": 3, "disagree": 0}, "on_each_pair's_order": {"agree": 3, "disagree": 0}, "mean_difference": -0.14, "mean_absolute_difference_as_percent_of_the_mean_size": 17.3, "mean_absolute_difference_in_changes_between_members_as_percent_of_their_mean_size": 16.9}, "RPBE against RPA": {"on_each_member's_sign": {"agree": 3, "disagree": 0}, "on_each_pair's_order": {"agree": 3, "disagree": 0}, "mean_difference": 0.22, "mean_absolute_difference_as_percent_of_the_mean_size": 27.2, "mean_absolute_difference_in_changes_between_members_as_percent_of_their_mean_size": 36.4}, "optB88-vdW against RPA": {"on_each_member's_sign": {"agree": 2, "disagree": 0}, "on_each_pair's_order": {"agree": 1, "disagree": 0}, "mean_difference": -0.22, "mean_absolute_difference_as_percent_of_the_mean_size": 35.5, "mean_absolute_difference_in_changes_between_members_as_percent_of_their_mean_size": 35.0}}}]}